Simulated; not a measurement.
{"title": "Diffusion of Ni through orthorhombic MoN, as an interstitial", "series": ["Guests in orthorhombic MoN, between the sites", "Ni in conducting nitrides, between the sites"], "method": "Plane-wave PAW DFT in our DFT code, in a neutral periodic cell of the ideal crystal, of fixed size, at 0 K, with no zero-point energy or spin–orbit coupling. The learned potential PET-OMat-S 1.0 proposed starting structures, and gives none of the values. r²SCAN relaxed them with quicker settings: a 2×2×2 k-mesh, a smearing of 0.2 eV, coarser grids, larger cores for a host's late metals, and plane waves that fade out around 390 eV. r²SCAN's energies are single points at those structures, on a 7×7×6 mesh (interpolated from a coarser one) with that cutoff at 510 eV and a search for lower electronic and magnetic states, and are extrapolated from a smearing of 0.1 eV to none. PBEsol, RPBE and optB86b-vdW gave single points on the coarse mesh, with spin only where r²SCAN has moments and with those structures stretched to each one's own lattice, and take r²SCAN's correction for the mesh. HSE06 did likewise at r²SCAN's lattice, for r²SCAN's lowest form and highest saddle alone, though a hybrid on so coarse a mesh is unreliable in a conductor.", "search": "The potential found 10 forms and tried 42 paths between them. r²SCAN then made 15 relaxations, screened the saddles that could matter by single points, and made 9 climbing-image elastic bands, from bent starts. No saddle's vibrations were calculated. The search lets the guest push out a host atom that stays near, but adds no other defect to the ideal crystal. This is diffusion through the perfect lattice, while in a real film grain boundaries are often much faster.", "definitions": "The migration barrier is the highest saddle of the lowest path found on which the guest can travel without end, over the defect's lowest form. The highest saddle over the guest's own element is the solution energy plus the barrier. The guest comes from face-centred cubic Ni, whose atoms' moments, in μB, are 0.7 in r²SCAN, 0.6 in PBEsol, 0.7 in RPBE and 0.6 in optB86b-vdW. A relaxation volume is by how much the defect would swell the crystal at a fixed shape (which the bulk modulus also assumes), and directions are on the conventional cell's three axes.", "known_errors": "Interstitials' barriers in compounds haven't been checked against measurements. In tests, a final mesh 1.6 times as dense moved 9 barriers by 0.01 eV on average (0.4% of their size, and 0.03 eV at most), and 21 vacancies' formation energies by 0.03 eV on average (1.4% of their size, and 0.13 eV at most). Cells of twice the size moved 14 barriers by 0.09 eV on average (3.0% of their size, and 0.39 eV at most), and 12 vacancies' formation energies by 0.07 eV on average (2.3% of their size, and 0.29 eV at most). VASP in our DFT code's place moved 7 barriers by 0.01 eV on average (0.3% of their size, and 0.02 eV at most), and 4 vacancies' formation energies by 0.01 eV on average (0.3% of their size, and 0.02 eV at most). The search can miss a lower path or form. Of 53 routes that a test searched again, twice as hard and with other potentials, 4 ended with a saddle or a resting form over 0.1 eV lower, and 2 with one that much higher, by up to 23% of the barrier. ", "doubts": ["Some of these results are doubtful; see the notes after them."], "host": {"name": "orthorhombic MoN", "structure": "MnP type, a distortion of the NiAs stacking, as a model of the hexagonal δ phase, which is unstable at 0 K in r²SCAN", "space_group": "Pnma (62)", "r²SCAN lattice constants, Å": [5.619, 2.854, 5.016], "r²SCAN bulk modulus, GPa": 355, "supercell": "96 sites, at least 10.24 Å from their images", "formation energy, eV per atom": {"r²SCAN": -0.51, "PBEsol": -0.61, "RPBE": -0.22, "optB86b-vdW": -0.59}, "r²SCAN mean Bader charges, e": {"Mo": 1.48, "N": -1.48}, "r²SCAN chemical potentials, in eV from the pure elements'": {"Mo-rich": {"Mo": 0.0, "N": -1.03}, "N-rich": {"Mo": -1.03, "N": 0.0}}}, "values": {"migration barrier, eV": {"r²SCAN": 2.47, "PBEsol": 2.65, "RPBE": 2.2, "optB86b-vdW": 2.45, "HSE06": 2.4}, "solution energy, eV": {"r²SCAN": 4.81, "PBEsol": 4.34, "RPBE": 4.47, "optB86b-vdW": 4.44}, "highest saddle over the guest's own element, eV": {"r²SCAN": 7.28, "PBEsol": 6.99, "RPBE": 6.67, "optB86b-vdW": 6.89}, "directions": "That barrier is for travel along [0 1 0] or any equivalent.", "migration barrier in all three dimensions, eV": {"r²SCAN": 2.85, "PBEsol": 2.97, "RPBE": 2.54, "optB86b-vdW": 2.78}, "agreement": "r²SCAN, PBEsol, RPBE and optB86b-vdW put the migration barrier from 2.20 to 2.65 eV, a spread of 18% of r²SCAN's value."}, "rates": {"about": "Each is log₁₀ of a rate in s⁻¹, as ν exp(−E/kT) with that functional's energy. ν is 7.8 THz, the frequency in a sine-shaped well of the limiting hop's r²SCAN height, length and mass. That leaves out the entropy and the number of equivalent hops, which can add two or more decades, and an error of 0.1 eV is 0.75 decades at 400 °C.", "one interstitial's passages over the highest saddle": {"100 °C": {"r²SCAN": -20.4, "PBEsol": -22.9, "RPBE": -16.8, "optB86b-vdW": -20.2}, "400 °C": {"r²SCAN": -5.6, "PBEsol": -6.9, "RPBE": -3.6, "optB86b-vdW": -5.5}, "800 °C": {"r²SCAN": 1.3, "PBEsol": 0.4, "RPBE": 2.6, "optB86b-vdW": 1.4}}}, "the lowest form, in r²SCAN": {"form": "The guest lies off the sites, 1.62 Å from the nearest.", "guest's nearest atoms' distances, Å": {"N": [1.81, 1.82, 1.86]}, "guest's Bader charge, e": 0.24, "guest's Bader volume, Å³": 7.7, "guest's moment, μB": 0.0, "relaxation volume, Å³": 12.2, "atoms around the guest (x y z from it, Å)": "N 0.09 1.61 -0.81; N 0.11 -1.64 -0.79; N -0.16 -0.01 1.85; Mo -1.55 -0.02 -1.77; Mo -1.51 -1.62 0.86; Mo -1.53 1.61 0.87; Mo 1.47 1.58 1.03; Mo 1.48 -0.02 -1.88; Mo 1.45 -1.60 1.04; N 2.69 0.00 0.02; N -2.90 0.00 0.00; N -0.10 2.84 1.77; N -0.04 -0.02 -3.35; N -0.11 -2.90 1.76"}, "the highest saddle, in r²SCAN": {"on a hop in which": "the guest moves 1.66 Å and an atom of N moves 1.51 Å", "guest's nearest atoms' distances, Å": {"N": [1.68], "Mo": [2.15, 2.15]}, "guest's Bader charge, e": 0.0, "guest's Bader volume, Å³": 9.9, "guest's moment, μB": 0.0, "relaxation volume, Å³": 17.5, "atoms around the guest (x y z from it, Å)": "N -1.58 -0.53 -0.22; Mo 1.12 1.11 -1.46; Mo 1.07 -0.66 1.75; N -0.36 2.37 -0.25; N -0.47 0.93 2.28; Mo 1.00 -1.96 -1.23; Mo -1.93 1.18 -1.18; Mo -1.94 -0.43 1.67; N 2.33 0.95 0.65; N -0.48 0.99 -2.79; Mo 0.95 2.43 1.56; N -0.56 -1.91 2.30; N 2.30 -1.92 0.57; Mo -1.94 -2.13 -1.18; N 2.46 -0.47 -1.96; Mo -1.88 2.35 1.30; N -0.37 -3.25 -0.22; N -0.53 -1.88 -2.75"}, "path": {"about": "Energies here are r²SCAN's with the quicker settings, over form A, which is the lowest with the final ones. These hops can be repeated without end, and each round advances the guest by 2.85 Å along [0 1 0] on average.", "forms": {"A": {"energy, eV": 0.0, "form": "The guest lies off the sites, 1.62 Å from the nearest."}, "B": {"energy, eV": 1.97, "form": "The guest is on a site of N, 0.23 Å from its centre. An atom of N lies off the sites, 1.69 Å from the guest."}}, "hops": [{"from": "A", "to": "B", "in which": "the guest moves 1.66 Å and an atom of N moves 1.51 Å", "top, eV": 2.44}, {"from": "B", "to": "A", "in which": "the guest moves 1.66 Å and an atom of N moves 1.51 Å", "top, eV": 2.44}]}, "notes_on_the_results": {"doubts": ["With the quicker settings the perfect supercell distorts by itself, and gains 0.07 eV. Its defects may distort it differently, so their energies are uncertain by about that much."]}, "run_times": ["r²SCAN relaxation of the perfect supercell, in our DFT code (96 atoms): 48 s on 16 vCPUs (AMD EPYC).", "r²SCAN single points at the full cutoff, on the fine mesh with a search for lower electronic states, and on the coarse mesh, in our DFT code, 5 runs (96 to 97 atoms): 549 to 1,224 s each on 16 vCPUs (AMD EPYC, Intel Xeon).", "single points in PBEsol, RPBE, optB86b-vdW, in our DFT code, 2 runs (96 to 97 atoms): 63 to 793 s each on 8 vCPUs (AMD EPYC, Intel Xeon).", "relaxations of a reference crystal or molecule in each functional, in our DFT code, 8 runs (1 to 8 atoms): 6 to 66 s each on 8 vCPUs (AMD EPYC).", "a search for forms and paths with the learned potential PET-OMat-S 1.0, which only proposes structures (97 atoms): 578 s on 8 vCPUs (AMD EPYC).", "a stretch of the search for the lowest path, which is many r²SCAN relaxations and elastic bands, in our DFT code, 2 runs (97 atoms): 577 to 2,977 s each on 16 vCPUs (AMD EPYC).", "single points in HSE06, in our DFT code (97 atoms): 37 s on one H200."]}